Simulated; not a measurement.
{"series": "Competing phases: a (001) superlattice of perovskite SrTiO₃ and SrZrO₃, stress-free", "what_changes": "the number of planes of each", "about": "These values are gathered from the members' own records, and the series may have further members that aren't given here. A pair of members is compared in the methods that have both. The methods disagree on it if two put it in opposite orders, each by more than any stated margin, and it's otherwise too close to tell if one is within that margin. Signs are counted likewise. A percentage is null where the mean size is within the margin. Agreement between methods doesn't show that they're right.", "quantities": [{"quantity": "its energy over the compounds into which it could split, in meV per formula unit", "methods_and_checks": ["DFT in VASP at 0 K, in small ordered cells, from structures that the learned potential PET-MAD proposed. Each functional has its own relaxations, but for HSE06, which is on the r²SCAN+rVV10 structures. For such cells it has no check against measurements."], "members": [{"member": "3 and 1", "r²SCAN+rVV10": 51.0, "PBEsol": 46.9, "LDA": 53.8, "HSE06": 54.0}, {"member": "1 and 1", "r²SCAN+rVV10": 72.3, "PBEsol": 67.3, "LDA": 78.4, "HSE06": 70.2}, {"member": "2 and 2", "r²SCAN+rVV10": 65.9, "PBEsol": 57.9, "LDA": 71.2, "HSE06": 62.3}, {"member": "1 and 3", "r²SCAN+rVV10": 51.5, "PBEsol": 46.8, "LDA": 59.0, "HSE06": 46.3}], "agreement": {"margin": 1.5, "all methods": {"on_each_member's_sign": {"agree": 4, "disagree": 0}, "on_each_pair's_order": {"agree": 5, "disagree": 1}}, "PBEsol against r²SCAN+rVV10": {"on_each_member's_sign": {"agree": 4, "disagree": 0}, "on_each_pair's_order": {"agree": 5, "disagree": 0, "too_close_to_tell": 1}, "mean_difference": -5.45, "mean_absolute_difference_as_percent_of_the_mean_size": 9.1, "mean_absolute_difference_in_changes_between_members_as_percent_of_their_mean_size": 15.3}, "LDA against r²SCAN+rVV10": {"on_each_member's_sign": {"agree": 4, "disagree": 0}, "on_each_pair's_order": {"agree": 5, "disagree": 0, "too_close_to_tell": 1}, "mean_difference": 5.43, "mean_absolute_difference_as_percent_of_the_mean_size": 9.0, "mean_absolute_difference_in_changes_between_members_as_percent_of_their_mean_size": 19.0}, "HSE06 against r²SCAN+rVV10": {"on_each_member's_sign": {"agree": 4, "disagree": 0}, "on_each_pair's_order": {"agree": 5, "disagree": 0, "too_close_to_tell": 1}, "mean_difference": -1.98, "mean_absolute_difference_as_percent_of_the_mean_size": 5.8, "mean_absolute_difference_in_changes_between_members_as_percent_of_their_mean_size": 33.3}}}]}